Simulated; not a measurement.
{"material": "Fdd2 PtF₄(110) on I4₁/a SrWO₄(101)", "family": "junctions of semiconductors and insulators", "design": {"substrate": "SrWO4", "film": "PtF4", "fit": 1}, "method": "One abrupt interface between two stoichiometric slabs in vacuum, at 0 K, with the film strained to the substrate. Indices are on the axes of each space group's standard setting. Each crystal was relaxed beforehand in r²SCAN+rVV10 in VASP. The learned potential PET-MAD ranked its faces and endings, and with D3 chose the arrangement, and but for magnetic metals and some other magnets set the film's thinning and inner displacements and each slab's far face, which DFT holds as they are. r²SCAN+rVV10 in our DFT code (PAW, 480 eV, dipole correction) relaxed up to 6 Å on each side of the interface, and the same atoms of each slab alone, for up to three pairs of endings. The values are those of the pair with the highest work of separation less the cost of its two cuts, which is the potential's less what the bare slabs gain in DFT. Band edges are those of the unstrained bulk crystals in HSE06, plus any spin–orbit shift from r²SCAN in VASP, lined up by the atoms' potentials in each slab's middle, and followed to the interface along any field there.", "check_against_measurements": {"summary": "The valence offsets were compared with published measurements on 103 pairs, whatever face was measured, and the conduction offsets on 40, many of them derived from measured gaps. They were 0.91 and 0.93 eV off (root mean square). Half of the valence offsets were within 0.38 eV, but 19 missed by over 1 eV, and the worst by 3.9 eV. Sorted afterwards, those with a face that is said to be made neutral by a partly filled plane, or with a warning of a field, did no better than predicting no change, and those with a gap of over 6 eV were about 1.2 eV off. The work and the dipole are unchecked. About a fifth of the library was added after this comparison: most of its magnets, ordered alloys and semimetals, every crystal of over 24 atoms, and those with Pr, Nd or a noble gas.", "properties": {"valence offset": {"bar": "missed, with a mean error in a change of 0.92 eV, against a bar of 0.35 and 1.76 for predicting no change", "least_change_taken_as_resolved": "0.95 eV"}, "conduction offset": {"bar": "missed, with a mean error in a change of 0.70 eV, against a bar of 0.35 and 1.42 for predicting no change", "least_change_taken_as_resolved": "0.95 eV"}}}, "known_limit": "Our DFT code often warns that a k-mesh, which is shifted off Γ, lacks the crystal's symmetry. For 107 bulk crystals with that warning, the HSE06 gaps were within 0.1 eV of VASP's. Its effect on the slabs is untested.", "warnings": ["Nothing tests how far the two crystals would react in time, or whether this interface could be grown. Other faces, endings or oxygen contents can give very different values."], "caution": "Some of these results are doubtful; see the notes after them.", "substrate": {"formula": "SrWO4", "space_group": "I4_1/a", "lattice_lengths_A": [5.406, 5.406, 11.843], "face": "(101)", "cells_in_the_ending": 1, "outer_planes_before_relaxing": "SrO, O at 0.5 Å, O at 0.9 Å, WO at 1.4 Å", "on_the_relaxed_bare_face": "each element's outermost atom lies at a depth of 0.0 Å for O, 0.3 Å for Sr and 1.2 Å for W", "hse06_gap_eV": 5.95, "r2scan_rvv10_gap_without_spin_orbit_coupling_eV": 4.91, "spin_orbit_coupling_included": true, "bare_ionisation_energy_eV": 6.68, "bare_electron_affinity_eV": 0.73}, "film": {"formula": "PtF4", "space_group": "Fdd2", "lattice_lengths_A": [9.236, 9.595, 5.534], "face": "(110)", "cells_in_the_ending": 1, "outer_planes_before_relaxing": "F, F at 0.6 Å, Pt₂F₂ at 1.8 Å, F₂ at 2.2 Å (the cut goes through a plane of F₂, and leaves it partly filled, with F)", "on_the_relaxed_bare_face": "each element's outermost atom lies at a depth of 0.0 Å for F and 1.9 Å for Pt", "note": "The lattice lengths are the unstrained crystal's, and the bare levels the strained film's.", "hse06_gap_eV": 3.3, "r2scan_rvv10_gap_without_spin_orbit_coupling_eV": 1.82, "spin_orbit_coupling_included": true, "bare_ionisation_energy_eV": 10.07, "bare_electron_affinity_eV": 6.77}, "fit": "2 cells of PtF₄(110) on 2 of SrWO₄(101), with [001] along [010], in 70.4 Å² and 216 atoms; the film is strained by −2.2% and −2.3% in the plane and +1.5% along its normal", "values": {"valence_offset_eV": -0.91, "conduction_offset_eV": -3.56, "work_of_separation_J_per_m2": 1.26, "shortest_distance_across_A": 1.96, "interface_dipole_eV": 2.48, "alignment": "staggered (type II), with the lower conduction edge in PtF₄ and the higher valence edge in SrWO₄"}, "standard_errors": {}, "definitions": {"valence_offset_eV": "The film's valence edge less the substrate's.", "conduction_offset_eV": "The film's conduction edge less the substrate's.", "work_of_separation_J_per_m2": "The energy to part the interface into two relaxed slabs, with the film still strained.", "shortest_distance_across_A": "The shortest distance between an atom of the substrate and one of the film.", "interface_dipole_eV": "How far joining raises the film's levels against the substrate's, from where a common vacuum level puts them."}, "search": ["the learned potential PET-MAD, with D3's dispersion, relaxed 32 placings, and has a work of separation of 1.47 J/m² for this one", "SrWO₄ ends, before relaxing and in one cell of its face, in SrO, O at 0.5 Å, O at 0.9 Å, WO at 1.4 Å", "PtF₄ ends, before relaxing and in one cell of its face, in F, F at 0.6 Å, Pt₂F₂ at 1.8 Å, F₂ at 2.2 Å (the cut goes through a plane of F₂, and leaves it partly filled, with F)"], "other_endings": [], "bonding": "shortest distance across 1.96 Å (Pt–O, the film's atom first); contacts within 1.17 times their covalent radii and 0.7 Å of both atoms' shortest: Pt–O 2.8 per nm² at 1.96–2.08 Å, F–Sr 11.4 per nm² at 2.41–2.93 Å", "structure": {"cell_A": [[5.406, 0.0, 0.0], [0.0, 13.018, 0.0], [0.0, 0.0, 53.76]], "symbols": "Sr O O O W O O W O O O Sr Sr O O O W O O W O O O Sr Sr O O O W O O W O O O Sr Sr O O O W O O W O O O Sr Sr O O O W O O W O O O Sr Sr O O O W O O W O O O Sr Sr O O O W O O W O O O Sr Sr O O O W O O W O O O Sr F F F F Pt Pt F F F F F F F F Pt Pt F F F F F F F F Pt Pt F F F F F F F F Pt Pt F F F F F F F F Pt Pt F F F F F F F F Pt Pt F F F F F F F F Pt Pt F F F F F F F F Pt Pt F F F F F F F F Pt Pt F F F F F F F F Pt Pt F F F F F F F F Pt Pt F F F F F F F F Pt Pt F F F F", "substrate_atoms": 96, "positions_from_the_learned_potential_A": [[2.77, 1.38, 7.35], [1.64, 5.99, 7.07], [3.36, 3.72, 7.47], [0.71, 2.72, 7.99], [2.7, 5.18, 8.23], [4.09, 6.29, 8.55], [4.14, 1.23, 9.34], [0.01, 2.46, 9.59], [1.88, 4.8, 9.79], [4.62, 3.89, 10.32], [1.32, 1.89, 10.67], [5.4, 6.25, 10.79], [2.7, 3.59, 12.02], [4.13, 1.47, 12.13], [3.48, 5.98, 12.5], [0.78, 5.08, 12.91], [0.0, 0.9, 13.25], [1.27, 2.12, 13.55], [4.13, 3.49, 14.18], [0.0, 4.71, 14.48], [4.63, 0.53, 14.82], [4.63, 6.14, 15.23], [1.27, 4.14, 15.6], [2.7, 2.02, 15.71], [2.7, 5.83, 16.94], [4.13, 3.72, 17.05], [0.78, 1.71, 17.42], [3.48, 0.82, 17.83], [0.0, 3.14, 18.17], [1.27, 4.36, 18.46], [4.13, 5.74, 19.1], [2.7, 0.45, 19.4], [4.63, 2.77, 19.74], [1.93, 1.88, 20.14], [1.33, 6.42, 20.45], [2.73, 4.29, 20.7], [5.28, 1.56, 21.9], [4.27, 6.1, 21.86], [0.69, 4.0, 22.15], [3.26, 2.88, 22.95], [0.07, 5.45, 23.03], [3.58, 0.23, 23.48], [0.92, 1.74, 24.12], [2.27, 2.86, 24.42], [4.41, 5.03, 24.36], [1.65, 4.48, 24.65], [3.19, 2.42, 26.0], [4.57, 0.34, 25.66], [0.06, 7.89, 7.35], [4.34, 12.5, 7.07], [0.66, 10.23, 7.47], [3.41, 9.23, 7.99], [5.41, 11.69, 8.23], [1.38, 12.8, 8.55], [1.44, 7.74, 9.34], [2.71, 8.97, 9.59], [4.58, 11.31, 9.79], [1.92, 10.4, 10.32], [4.02, 8.4, 10.67], [2.7, 12.76, 10.79], [5.41, 10.1, 12.02], [1.43, 7.98, 12.13], [0.78, 12.49, 12.5], [3.48, 11.59, 12.91], [2.7, 7.41, 13.25], [3.98, 8.63, 13.55], [1.43, 10.0, 14.18], [2.7, 11.22, 14.48], [1.93, 7.03, 14.82], [1.93, 12.65, 15.23], [3.98, 10.64, 15.6], [0.0, 8.53, 15.71], [5.41, 12.34, 16.94], [1.43, 10.23, 17.05], [3.48, 8.22, 17.42], [0.78, 7.33, 17.83], [2.7, 9.65, 18.17], [3.98, 10.87, 18.46], [1.43, 12.24, 19.1], [0.0, 6.96, 19.4], [1.93, 9.28, 19.74], [4.63, 8.38, 20.14], [3.97, 12.9, 20.5], [0.02, 10.75, 20.66], [2.77, 8.12, 21.91], [1.26, 12.42, 22.08], [3.41, 10.55, 22.1], [0.81, 9.51, 22.81], [2.59, 11.79, 23.1], [1.32, 6.71, 23.39], [4.24, 8.28, 24.14], [0.07, 9.53, 24.45], [1.83, 11.12, 24.55], [4.55, 11.01, 24.62], [1.0, 8.96, 25.97], [3.01, 6.6, 25.56], [3.22, 1.77, 46.69], [4.25, 11.99, 46.65], [1.91, 9.91, 45.06], [4.69, 9.87, 45.13], [4.64, 11.8, 44.86], [3.19, 2.04, 44.84], [4.69, 0.71, 44.61], [1.92, 0.67, 44.63], [3.5, 11.56, 43.37], [0.54, 11.62, 43.26], [3.3, 2.34, 42.83], [0.65, 2.34, 42.73], [4.62, 0.27, 41.59], [1.99, 0.24, 41.66], [1.93, 2.17, 41.36], [0.5, 11.94, 41.34], [2.0, 10.61, 41.11], [4.63, 10.59, 41.05], [0.67, 1.97, 39.97], [3.37, 2.0, 39.92], [0.67, 12.26, 39.41], [3.37, 12.29, 39.35], [1.94, 10.12, 38.27], [4.74, 10.15, 38.28], [4.64, 12.07, 37.98], [3.26, 2.31, 37.98], [4.73, 0.97, 37.68], [1.93, 1.02, 37.68], [3.37, 11.86, 36.59], [0.67, 11.89, 36.55], [3.37, 2.63, 36.03], [0.66, 2.65, 35.98], [4.64, 0.48, 34.89], [2.04, 0.51, 34.9], [1.94, 2.43, 34.6], [0.55, 12.2, 34.6], [2.03, 10.86, 34.3], [4.63, 10.91, 34.31], [0.67, 2.22, 33.22], [3.37, 2.25, 33.17], [0.67, 12.51, 32.65], [3.37, 12.54, 32.6], [1.9, 10.39, 31.51], [4.68, 10.35, 31.53], [4.66, 12.28, 31.24], [3.31, 2.55, 31.23], [4.78, 1.19, 30.94], [2.02, 1.21, 30.95], [3.43, 12.04, 29.82], [0.74, 11.99, 29.88], [3.22, 9.36, 29.27], [0.51, 9.48, 28.84], [5.12, 0.87, 28.18], [2.49, 0.88, 28.36], [2.17, 2.76, 27.81], [1.05, 12.54, 28.01], [2.39, 11.13, 27.56], [5.04, 11.44, 27.36], [0.73, 2.62, 26.56], [1.51, 0.07, 26.22], [3.22, 8.28, 46.69], [4.25, 5.48, 46.65], [1.91, 3.4, 45.06], [4.69, 3.36, 45.13], [4.64, 5.29, 44.86], [3.19, 8.55, 44.84], [4.69, 7.22, 44.61], [1.92, 7.18, 44.63], [3.5, 5.05, 43.37], [0.54, 5.11, 43.26], [3.3, 8.85, 42.83], [0.65, 8.85, 42.73], [4.62, 6.77, 41.59], [1.99, 6.75, 41.66], [1.93, 8.68, 41.36], [0.5, 5.43, 41.34], [2.0, 4.1, 41.11], [4.63, 4.08, 41.05], [0.67, 8.48, 39.97], [3.37, 8.51, 39.92], [0.67, 5.76, 39.41], [3.37, 5.78, 39.35], [1.94, 3.61, 38.27], [4.74, 3.64, 38.28], [4.64, 5.56, 37.98], [3.26, 8.82, 37.98], [4.73, 7.48, 37.68], [1.93, 7.53, 37.68], [3.37, 5.35, 36.59], [0.67, 5.38, 36.55], [3.37, 9.13, 36.03], [0.66, 9.16, 35.98], [4.64, 6.99, 34.89], [2.04, 7.02, 34.9], [1.94, 8.94, 34.6], [0.55, 5.69, 34.6], [2.03, 4.35, 34.3], [4.63, 4.4, 34.31], [0.67, 8.73, 33.22], [3.37, 8.76, 33.17], [0.67, 6.0, 32.65], [3.37, 6.03, 32.6], [2.04, 3.9, 31.54], [4.79, 3.88, 31.54], [4.64, 5.8, 31.24], [3.18, 9.05, 31.22], [4.66, 7.72, 30.9], [1.87, 7.74, 30.91], [3.34, 5.57, 29.89], [0.62, 5.55, 29.81], [3.57, 2.93, 29.27], [1.0, 3.03, 29.28], [4.41, 7.15, 28.07], [1.89, 7.27, 28.04], [1.98, 9.21, 27.66], [0.41, 5.92, 27.87], [2.0, 4.71, 27.46], [4.49, 4.62, 27.49], [3.53, 8.91, 26.51], [0.38, 6.4, 26.03]], "relaxed_positions_A": [[2.77, 1.38, 7.35], [1.64, 5.99, 7.07], [3.36, 3.72, 7.47], [0.71, 2.72, 7.99], [2.7, 5.18, 8.23], [4.09, 6.29, 8.55], [4.14, 1.23, 9.34], [0.01, 2.46, 9.59], [1.88, 4.8, 9.79], [4.62, 3.89, 10.32], [1.32, 1.89, 10.67], [5.4, 6.25, 10.79], [2.7, 3.59, 12.02], [4.13, 1.47, 12.13], [3.48, 5.98, 12.5], [0.78, 5.08, 12.91], [0.0, 0.9, 13.25], [1.27, 2.12, 13.55], [4.13, 3.49, 14.18], [0.0, 4.71, 14.48], [4.63, 0.53, 14.82], [4.63, 6.14, 15.23], [1.27, 4.14, 15.6], [2.7, 2.02, 15.71], [2.7, 5.83, 16.94], [4.13, 3.72, 17.05], [0.78, 1.71, 17.42], [3.48, 0.82, 17.83], [0.0, 3.14, 18.17], [1.27, 4.36, 18.46], [4.13, 5.74, 19.1], [2.7, 0.45, 19.4], [4.63, 2.77, 19.74], [1.93, 1.88, 20.14], [1.3, 6.4, 20.49], [2.72, 4.27, 20.64], [5.28, 1.56, 21.86], [4.24, 6.1, 21.88], [0.7, 4.0, 22.16], [3.29, 2.85, 22.96], [0.08, 5.46, 23.0], [3.5, 0.2, 23.52], [0.9, 1.73, 24.11], [2.29, 2.81, 24.42], [4.47, 5.01, 24.36], [1.7, 4.43, 24.68], [3.2, 2.36, 26.02], [4.65, 0.33, 25.59], [0.06, 7.89, 7.35], [4.34, 12.5, 7.07], [0.66, 10.23, 7.47], [3.41, 9.23, 7.99], [5.41, 11.69, 8.23], [1.38, 12.8, 8.55], [1.44, 7.74, 9.34], [2.71, 8.97, 9.59], [4.58, 11.31, 9.79], [1.92, 10.4, 10.32], [4.02, 8.4, 10.67], [2.7, 12.76, 10.79], [5.41, 10.1, 12.02], [1.43, 7.98, 12.13], [0.78, 12.49, 12.5], [3.48, 11.59, 12.91], [2.7, 7.41, 13.25], [3.98, 8.63, 13.55], [1.43, 10.0, 14.18], [2.7, 11.22, 14.48], [1.93, 7.03, 14.82], [1.93, 12.65, 15.23], [3.98, 10.64, 15.6], [0.0, 8.53, 15.71], [5.41, 12.34, 16.94], [1.43, 10.23, 17.05], [3.48, 8.22, 17.42], [0.78, 7.33, 17.83], [2.7, 9.65, 18.17], [3.98, 10.87, 18.46], [1.43, 12.24, 19.1], [0.0, 6.96, 19.4], [1.93, 9.28, 19.74], [4.63, 8.38, 20.14], [3.94, 12.89, 20.54], [-0.01, 10.75, 20.61], [2.75, 8.13, 21.85], [1.19, 12.4, 22.13], [3.4, 10.56, 22.13], [0.83, 9.53, 22.8], [2.53, 11.76, 23.12], [1.34, 6.71, 23.4], [4.3, 8.27, 24.14], [0.12, 9.53, 24.45], [1.82, 11.06, 24.59], [4.56, 10.98, 24.65], [1.0, 8.9, 26.01], [2.95, 6.58, 25.41], [3.25, 1.75, 46.66], [4.28, 11.97, 46.62], [1.94, 9.89, 45.03], [4.72, 9.85, 45.1], [4.67, 11.78, 44.83], [3.22, 2.02, 44.81], [4.72, 0.69, 44.58], [1.95, 0.65, 44.6], [3.53, 11.54, 43.34], [0.57, 11.6, 43.23], [3.33, 2.32, 42.8], [0.68, 2.32, 42.7], [4.65, 0.24, 41.56], [2.02, 0.22, 41.63], [1.96, 2.15, 41.33], [0.53, 11.92, 41.31], [2.03, 10.59, 41.08], [4.66, 10.57, 41.02], [0.7, 1.95, 39.94], [3.4, 1.98, 39.89], [0.7, 12.24, 39.38], [3.4, 12.27, 39.32], [1.97, 10.1, 38.24], [4.77, 10.13, 38.25], [4.67, 12.05, 37.95], [3.29, 2.29, 37.95], [4.76, 0.95, 37.65], [1.96, 1.0, 37.65], [3.4, 11.84, 36.56], [0.7, 11.87, 36.52], [3.4, 2.61, 36.0], [0.69, 2.63, 35.95], [4.67, 0.46, 34.86], [2.07, 0.49, 34.87], [1.97, 2.41, 34.57], [0.58, 12.18, 34.57], [2.06, 10.84, 34.27], [4.66, 10.89, 34.28], [0.7, 2.2, 33.19], [3.4, 2.23, 33.14], [0.7, 12.49, 32.62], [3.4, 12.52, 32.57], [1.96, 10.38, 31.48], [4.73, 10.34, 31.5], [4.69, 12.27, 31.22], [3.33, 2.53, 31.2], [4.79, 1.18, 30.91], [2.05, 1.18, 30.95], [3.47, 12.03, 29.8], [0.76, 11.96, 29.88], [3.28, 9.35, 29.26], [0.58, 9.48, 28.88], [5.16, 0.83, 28.18], [2.5, 0.84, 28.36], [2.18, 2.72, 27.79], [1.08, 12.5, 28.0], [2.41, 11.09, 27.54], [5.08, 11.4, 27.35], [0.73, 2.57, 26.57], [1.55, 0.02, 26.23], [3.25, 8.26, 46.66], [4.28, 5.46, 46.62], [1.94, 3.38, 45.03], [4.72, 3.34, 45.1], [4.67, 5.27, 44.83], [3.22, 8.53, 44.81], [4.72, 7.2, 44.58], [1.95, 7.16, 44.6], [3.53, 5.03, 43.34], [0.57, 5.09, 43.23], [3.33, 8.83, 42.8], [0.68, 8.83, 42.7], [4.65, 6.75, 41.56], [2.02, 6.73, 41.63], [1.96, 8.65, 41.33], [0.53, 5.41, 41.31], [2.03, 4.08, 41.08], [4.66, 4.06, 41.02], [0.7, 8.46, 39.94], [3.4, 8.49, 39.89], [0.7, 5.74, 39.38], [3.4, 5.76, 39.32], [1.97, 3.59, 38.24], [4.77, 3.62, 38.25], [4.67, 5.54, 37.95], [3.29, 8.8, 37.95], [4.76, 7.46, 37.65], [1.96, 7.51, 37.65], [3.4, 5.33, 36.56], [0.7, 5.36, 36.52], [3.4, 9.11, 36.0], [0.69, 9.14, 35.95], [4.67, 6.97, 34.86], [2.07, 7.0, 34.87], [1.97, 8.92, 34.57], [0.58, 5.67, 34.57], [2.06, 4.33, 34.27], [4.66, 4.38, 34.28], [0.7, 8.71, 33.19], [3.4, 8.73, 33.14], [0.7, 5.98, 32.62], [3.4, 6.01, 32.57], [2.08, 3.89, 31.53], [4.81, 3.86, 31.51], [4.67, 5.78, 31.22], [3.23, 9.03, 31.2], [4.71, 7.7, 30.9], [1.93, 7.71, 30.88], [3.4, 5.54, 29.85], [0.69, 5.54, 29.83], [3.59, 2.89, 29.24], [1.03, 3.02, 29.28], [4.55, 7.18, 28.16], [1.98, 7.23, 27.99], [2.02, 9.18, 27.66], [0.47, 5.89, 27.89], [2.01, 4.64, 27.43], [4.54, 4.61, 27.55], [3.54, 8.83, 26.51], [0.39, 6.34, 26.05]], "largest_force_eV_per_A": 0.12}, "notes_on_the_results": {"warnings": ["The slab of PtF₄ carries a field, by which its levels are put 0.28 eV lower at the interface than in its middle. The values are less sure for that.", "Alone, the slab of PtF₄ has states deep in its gap, as a face that isn't fully reconstructed does. Its bare levels, the dipole and the work may therefore be far from a real surface's, and so may the line-up where the crystals hardly bond.", "The joined cell has rearranged, moving an atom of F in PtF₄ by 2.8 Å, and another search could end elsewhere."]}, "run_times": ["structure search with the learned potential PET-MAD and D3 (216 atoms): 1,427 s on 16 vCPUs (AMD EPYC).", "r²SCAN+rVV10 potentials and edges of a bulk crystal in our DFT code, 2 runs (10 to 12 atoms): 6 to 12 s each on 16 vCPUs (AMD EPYC).", "HSE06 band edges of a bulk crystal in our DFT code, 2 runs (10 to 12 atoms): 15 to 19 s each on 16 vCPUs (AMD EPYC, Intel Xeon).", "r²SCAN+rVV10 relaxation of a slab in our DFT code, 3 runs (96 to 216 atoms): 158 to 3,055 s each on 16 vCPUs (Intel Xeon).", "r²SCAN+rVV10 single point of a slab in our DFT code, 3 runs (96 to 216 atoms): 74 to 697 s each on 16 vCPUs (AMD EPYC, Intel Xeon)."]}